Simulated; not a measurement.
{"formula": "Sc(NH3)(NH2)F2", "space_group": "P2_1/c", "property": "Bader charges", "method": {"name": "r²SCAN+rVV10, with Bader's analysis of the density", "program": "our DFT code", "known_error": "In our tests on over 100 crystals, our DFT code's and VASP's mean charges of an element differed by 0.01 e in the median, and by about 0.3 e at most, in perchlorates, where our DFT code's match a calculation with all the electrons."}, "notes": ["Sites are numbered by element in the order of the structure's list, and are given only where an element's atoms differ by 0.05 e or more.", "A Bader charge is not an oxidation state: in a salt it's usually smaller, and in an alloy it also counts how the atoms share the space.", "Our own script averages the atoms' charges, and gives any maximum of the density on a bond between two like atoms of a non-metal or metalloid to those atoms.", "The remaining notes are on the crystal's structure and ground state.", "The gap in r²SCAN+rVV10 is typically 20 to 30% too narrow, by our tests."], "structure": {"cell": {"a": 7.653, "b": 5.346, "c": 11.066, "beta": 128.75}, "sites": [["Sc", "4e", 0.2247, 0.0487, 0.3737], ["N", "4e", 0.0112, 0.1478, 0.8449], ["N", "4e", 0.3385, 0.1881, 0.7701], ["H", "4e", 0.0712, 0.7117, 0.6158], ["H", "4e", 0.1083, 0.0043, 0.9191], ["H", "4e", 0.2245, 0.1467, 0.6554], ["H", "4e", 0.3882, 0.0207, 0.8271], ["H", "4e", 0.4768, 0.2417, 0.2881], ["F", "4e", 0.1804, 0.6519, 1.0006], ["F", "4e", 0.4781, 0.6915, 0.9216]], "relaxed_in": "r²SCAN+rVV10", "starting_structure": "a guess, made by putting other elements into another crystal's structure, and relaxing or resizing it with learned potentials"}, "values": {"mean_charges_e": {"Sc": 2.16, "N": -1.34, "H": 0.42, "F": -0.8}, "charges_of_unlike_sites_e": {"N1": -1.44, "N2": -1.23}, "mean_basin_volumes_Å3": {"Sc": 8.6, "N": 16.4, "H": 3.4, "F": 15.0}}, "ground_state": {"method": "r²SCAN+rVV10", "program": "our DFT code", "energy_above_hull_meV_per_atom": 0, "magnetic_order": "none"}, "run_times": {"this_property": ["Our DFT code, r²SCAN+rVV10 single point with Bader charges (40 atoms, 120 k-points): 22 s on 16 vCPUs (Intel Xeon)."]}}